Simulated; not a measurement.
{"series": "Al clusters on TiN(111), with a full layer of F in the places of the next N", "what_changes": "the number of atoms", "about": "These values are gathered from the members' own records, and the series may have further members that aren't given here. A pair of members is compared in the methods that have both. The methods disagree on it if two put it in opposite orders, each by more than any stated margin, and it's otherwise too close to tell if one is within that margin. Signs are counted likewise. A percentage is null where the mean size is within the margin. Agreement between methods doesn't show that they're right.", "quantities": [{"quantity": "binding of the last atom, against a lone adatom, in eV", "methods_and_checks": ["Slab DFT in our DFT code, on the lowest flat and heaped clusters that a search with learned potentials and DFT found. Each semilocal method relaxed those, and any hybrid's or VASP's values are single points. A positive binding is a gain. One that breaks or much stretches a bond of the slab counts as reacted, and is used only where no other was found, or where most clusters react. A cluster is heaped if an atom sits on top of others, or stands over 1.2 Å above one and clearly further from the slab, so an upright one counts. Any other is called flat, and can be tilted, puckered or even three-dimensional. Either may be a saddle. This method missed our own marks against measurements. In r²SCAN+rVV10, dimers' binding on metals had a median error of 47% (0.09 eV; always guessing the measured median gives 34%), too strong in 6 of 14, with the right sign in 10 of 11 changes over 0.1 eV. Lone atoms' binding, nearly all on metals, had a median error of 26% (0.53 eV; always guessing the measured median gives 15%), too strong in 21 of 26, with the right sign in 48 of 62 changes over 0.1 eV. Whether the flat cluster of six is the lower gave the observed wetting in 50 of 59 pairs, and wrongly said 'wets' in 9 and 'does not wet' in 0, while guessing that metals alone are wetted gets 50. No nitride, silica or passivated face was among these. The search can miss a form's lowest cluster, and the slab, its mesh or a sheet's cell can be too small. A search of twice the effort from another seed, on 25 random pairs whose surface mostly stays intact, ended over 0.1 eV lower for 8 of 129 structures and as much higher for 1 (by at most 1.2 eV, or 11% of that one's binding against free atoms). It found 6 forms that the first hadn't, and missed 3. With a denser mesh (and a metal one layer thicker) or a wider sheet, the binding per atom of 12 clusters of four against free atoms moved by at most 0.09 eV (2%). Heaped less flat moved by at most 0.11 eV (10% of its mean size), but for one case whose new search missed the lowest heap, by 2.0 eV."], "members": [{"member": "2 atoms", "note": "A reacted structure lies 2.2 eV lower in r²SCAN+rVV10. Its own record lists doubts.", "r²SCAN+rVV10": 0.18, "RPBE": -0.11, "PBEsol": -0.08}, {"member": "3 atoms", "note": "A reacted structure lies 3.4 eV lower in r²SCAN+rVV10. Its own record lists doubts.", "r²SCAN+rVV10": 1.29, "RPBE": 1.0, "PBEsol": 1.15}, {"member": "4 atoms", "note": "A reacted structure lies 3.6 eV lower in r²SCAN+rVV10. Its own record lists doubts.", "r²SCAN+rVV10": 1.24, "RPBE": 1.07, "PBEsol": 1.19}, {"member": "5 atoms", "note": "A reacted structure lies 4.8 eV lower in r²SCAN+rVV10. Its own record lists doubts.", "r²SCAN+rVV10": 1.81, "RPBE": 1.44, "PBEsol": 1.69}, {"member": "6 atoms", "note": "A reacted structure lies 3.5 eV lower in r²SCAN+rVV10. Its own record lists doubts.", "r²SCAN+rVV10": 1.94, "RPBE": 1.8, "PBEsol": 1.86}], "agreement": {"margin": 0.05, "all methods": {"on_each_member's_sign": {"agree": 4, "disagree": 1}, "on_each_pair's_order": {"agree": 9, "disagree": 0, "too_close_to_tell": 1}}, "RPBE against r²SCAN+rVV10": {"on_each_member's_sign": {"agree": 4, "disagree": 1}, "on_each_pair's_order": {"agree": 9, "disagree": 0, "too_close_to_tell": 1}, "mean_difference": -0.252, "mean_absolute_difference_as_percent_of_the_mean_size": 19.5, "mean_absolute_difference_in_changes_between_members_as_percent_of_their_mean_size": 14.2}, "PBEsol against r²SCAN+rVV10": {"on_each_member's_sign": {"agree": 4, "disagree": 1}, "on_each_pair's_order": {"agree": 9, "disagree": 0, "too_close_to_tell": 1}, "mean_difference": -0.13, "mean_absolute_difference_as_percent_of_the_mean_size": 10.1, "mean_absolute_difference_in_changes_between_members_as_percent_of_their_mean_size": 11.7}}}, {"quantity": "energy per atom over the bulk metal, in eV", "methods_and_checks": ["Slab DFT in our DFT code, on the lowest flat and heaped clusters that a search with learned potentials and DFT found. Each semilocal method relaxed those, and any hybrid's or VASP's values are single points. A positive binding is a gain. One that breaks or much stretches a bond of the slab counts as reacted, and is used only where no other was found, or where most clusters react. A cluster is heaped if an atom sits on top of others, or stands over 1.2 Å above one and clearly further from the slab, so an upright one counts. Any other is called flat, and can be tilted, puckered or even three-dimensional. Either may be a saddle. This method missed our own marks against measurements. In r²SCAN+rVV10, dimers' binding on metals had a median error of 47% (0.09 eV; always guessing the measured median gives 34%), too strong in 6 of 14, with the right sign in 10 of 11 changes over 0.1 eV. Lone atoms' binding, nearly all on metals, had a median error of 26% (0.53 eV; always guessing the measured median gives 15%), too strong in 21 of 26, with the right sign in 48 of 62 changes over 0.1 eV. Whether the flat cluster of six is the lower gave the observed wetting in 50 of 59 pairs, and wrongly said 'wets' in 9 and 'does not wet' in 0, while guessing that metals alone are wetted gets 50. No nitride, silica or passivated face was among these. The search can miss a form's lowest cluster, and the slab, its mesh or a sheet's cell can be too small. A search of twice the effort from another seed, on 25 random pairs whose surface mostly stays intact, ended over 0.1 eV lower for 8 of 129 structures and as much higher for 1 (by at most 1.2 eV, or 11% of that one's binding against free atoms). It found 6 forms that the first hadn't, and missed 3. With a denser mesh (and a metal one layer thicker) or a wider sheet, the binding per atom of 12 clusters of four against free atoms moved by at most 0.09 eV (2%). Heaped less flat moved by at most 0.11 eV (10% of its mean size), but for one case whose new search missed the lowest heap, by 2.0 eV."], "members": [{"member": "2 atoms", "note": "A reacted structure lies 2.2 eV lower in r²SCAN+rVV10. Its own record lists doubts.", "r²SCAN+rVV10": 2.57, "RPBE": 2.21, "PBEsol": 2.6}, {"member": "3 atoms", "note": "A reacted structure lies 3.4 eV lower in r²SCAN+rVV10. Its own record lists doubts.", "r²SCAN+rVV10": 2.17, "RPBE": 1.86, "PBEsol": 2.2}, {"member": "4 atoms", "note": "A reacted structure lies 3.6 eV lower in r²SCAN+rVV10. Its own record lists doubts.", "r²SCAN+rVV10": 1.98, "RPBE": 1.67, "PBEsol": 1.99}, {"member": "5 atoms", "note": "A reacted structure lies 4.8 eV lower in r²SCAN+rVV10. Its own record lists doubts.", "r²SCAN+rVV10": 1.76, "RPBE": 1.48, "PBEsol": 1.77}, {"member": "6 atoms", "note": "A reacted structure lies 3.5 eV lower in r²SCAN+rVV10. Its own record lists doubts.", "r²SCAN+rVV10": 1.58, "RPBE": 1.29, "PBEsol": 1.59}], "agreement": {"margin": 0.04, "all methods": {"on_each_member's_sign": {"agree": 5, "disagree": 0}, "on_each_pair's_order": {"agree": 10, "disagree": 0}}, "RPBE against r²SCAN+rVV10": {"on_each_member's_sign": {"agree": 5, "disagree": 0}, "on_each_pair's_order": {"agree": 10, "disagree": 0}, "mean_difference": -0.31, "mean_absolute_difference_as_percent_of_the_mean_size": 15.4, "mean_absolute_difference_in_changes_between_members_as_percent_of_their_mean_size": 7.5}, "PBEsol against r²SCAN+rVV10": {"on_each_member's_sign": {"agree": 5, "disagree": 0}, "on_each_pair's_order": {"agree": 10, "disagree": 0}, "mean_difference": 0.018, "mean_absolute_difference_as_percent_of_the_mean_size": 0.9, "mean_absolute_difference_in_changes_between_members_as_percent_of_their_mean_size": 2.5}}}, {"quantity": "heaped less flat, for the whole cluster (positive if flat is lower), in eV", "methods_and_checks": ["Slab DFT in our DFT code, on the lowest flat and heaped clusters that a search with learned potentials and DFT found. Each semilocal method relaxed those, and any hybrid's or VASP's values are single points. A positive binding is a gain. One that breaks or much stretches a bond of the slab counts as reacted, and is used only where no other was found, or where most clusters react. A cluster is heaped if an atom sits on top of others, or stands over 1.2 Å above one and clearly further from the slab, so an upright one counts. Any other is called flat, and can be tilted, puckered or even three-dimensional. Either may be a saddle. This method missed our own marks against measurements. In r²SCAN+rVV10, dimers' binding on metals had a median error of 47% (0.09 eV; always guessing the measured median gives 34%), too strong in 6 of 14, with the right sign in 10 of 11 changes over 0.1 eV. Lone atoms' binding, nearly all on metals, had a median error of 26% (0.53 eV; always guessing the measured median gives 15%), too strong in 21 of 26, with the right sign in 48 of 62 changes over 0.1 eV. Whether the flat cluster of six is the lower gave the observed wetting in 50 of 59 pairs, and wrongly said 'wets' in 9 and 'does not wet' in 0, while guessing that metals alone are wetted gets 50. No nitride, silica or passivated face was among these. The search can miss a form's lowest cluster, and the slab, its mesh or a sheet's cell can be too small. A search of twice the effort from another seed, on 25 random pairs whose surface mostly stays intact, ended over 0.1 eV lower for 8 of 129 structures and as much higher for 1 (by at most 1.2 eV, or 11% of that one's binding against free atoms). It found 6 forms that the first hadn't, and missed 3. With a denser mesh (and a metal one layer thicker) or a wider sheet, the binding per atom of 12 clusters of four against free atoms moved by at most 0.09 eV (2%). Heaped less flat moved by at most 0.11 eV (10% of its mean size), but for one case whose new search missed the lowest heap, by 2.0 eV."], "members": [{"member": "4 atoms", "note": "A reacted structure lies 3.6 eV lower in r²SCAN+rVV10. Its own record lists doubts.", "r²SCAN+rVV10": -0.06, "RPBE": -0.06, "PBEsol": -0.24}, {"member": "6 atoms", "note": "A reacted structure lies 3.5 eV lower in r²SCAN+rVV10. Its own record lists doubts.", "r²SCAN+rVV10": -0.75, "PBEsol": -0.92}], "agreement": {"margin": 0.05, "all methods": {"on_each_member's_sign": {"agree": 2, "disagree": 0}, "on_each_pair's_order": {"agree": 1, "disagree": 0}}, "PBEsol against r²SCAN+rVV10": {"on_each_member's_sign": {"agree": 2, "disagree": 0}, "on_each_pair's_order": {"agree": 1, "disagree": 0}, "mean_difference": -0.175, "mean_absolute_difference_as_percent_of_the_mean_size": 43.2, "mean_absolute_difference_in_changes_between_members_as_percent_of_their_mean_size": 1.4}}}]}